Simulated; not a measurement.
{"property": "how strain changes a point defect's energies", "host": "wurtzite GaN", "formula": "GaN", "defect": "Fe on a site of Ga paired with Ge on a site of Ga", "symbol": "Fe_Ga–Ge_Ga", "method": "Plane-wave PAW DFT, in a supercell of 300 sites with one k-point at Γ, Gaussian smearing of 0.01 eV and no symmetry, at 0 K and without vibrations, dispersion or spin–orbit coupling. Each charge starts from its own lowest site, structure and spin, which a search of many sites, rebonded shapes and random moves had found in r²SCAN and HSE06, without strain and with an older build. HSE06 relaxed the atoms to 0.005 eV/Å without strain, and to 0.01 at each strain of the series. DD-r²SCAN and r²SCAN each moved the atoms again, without strain. Each method has its own lattice and elastic constants, and its cutoff's middle is 510 eV in HSE06, 570 eV in DD-r²SCAN and 570 eV in r²SCAN. DD-r²SCAN is a dielectric-dependent global hybrid on r²SCAN, whose 18.4% of exact exchange is the inverse of r²SCAN's optical permittivity. G₀W₀ gives only the slope of the host's gap, on r²SCAN's orbitals and lattice and among 6×6×2 k-points, and warned that its gap or screening isn't converged. Each relaxed cell was searched for lower electronic states, with an open shell's net spin held. A strained one starts from the unstrained structure and magnetic order, so another form may come lower under strain. Dipoles come from the stress less the perfect supercell's, averaged over the defect's own symmetry. Charged formation energies have Kumagai and Oba's correction, with r²SCAN's static permittivity and its slope in the strain. Their dipoles take the band edge's own slope, in place of the program's estimated offset.", "known_error": "Against measurements, and as a share of their mean size, HSE06 missed the volumes of 12 dopants in Si, Ge, GaAs and diamond by 20% on average, the pressure shifts of 16 levels in Si, Ge, GaAs and InP by 19%, and the traceless dipoles of 6 defects in Si and diamond by 26%, with every clear sign right. Most of those levels' shifts are largely the band's own. No other host was checked, and so no oxide or nitride.", "definitions": "Strain and stress are positive in tension. The conventional cell's a lies along x and its b in the plane of x and y, and tensors are listed as xx, yy, zz, yz, xz and xy. The elastic dipole is minus the formation energy's slope in the strain, with the atoms' chemical potentials fixed. The relaxation volume is that energy's slope in the pressure, where 1 Å³ is 6.24 meV/GPa. It's the crystal's change of volume at a fixed number of sites. An atom's listed neighbours are only its nearest, and may leave out bonds that are over about a tenth longer. A charged defect's values depend on where its electrons go, and have the Fermi level tied to the valence band's top unless they name the conduction band. Where a strain splits either edge, dipoles and slopes take its mean, while the series takes the highest valence state and the lowest conduction one. Under biaxial strain the crystal is a film on the named plane with a free face, and under uniaxial stress a bar along the named direction with free sides, both by linear elasticity. Slopes are for the printed orientation under each equivalent plane or direction. The series takes at each sign the one that lowers the energy most, as if the defect could turn. Each charge is oriented and turned by itself, so the difference of two charges' printed slopes needn't be a level's. The values hold only for the printed form and its copies under the host's symmetry. Any form on an unlike site or along an unlike bond (basal instead of along c, or the reverse) wasn't strained, though it can lie close in energy and have slopes of the other sign.", "notes": [], "host_crystal": {"space_group": "P6_3mc", "a_b_c_Å": {"HSE06": [3.185, 3.185, 5.178], "DD-r²SCAN": [3.171, 3.171, 5.157], "r²SCAN": [3.184, 3.184, 5.184]}, "volume_per_atom_Å3": {"HSE06": 11.37, "DD-r²SCAN": 11.23, "r²SCAN": 11.38}, "bulk_modulus_GPa": {"HSE06": 199, "DD-r²SCAN": 209, "r²SCAN": 196}, "elastic_constants_in_HSE06_GPa": {"C11": 368, "C12": 134, "C13": 96, "C33": 402, "C44": 101, "C66": 117}, "band_gap_eV": {"HSE06": 3.22, "DD-r²SCAN": 3.81, "r²SCAN": 2.37}, "gap_under_pressure_meV_per_GPa": {"HSE06": 38.6, "DD-r²SCAN": 37.6, "r²SCAN": 35.7, "G₀W₀": 46.2}, "dipole_to_add_per_unit_charge_for_the_conduction_band_in_HSE06_eV": [5.9, 5.9, 11.2, 0.0, 0.0, 0.0]}, "states": [{"charge": 1, "net_spin_μB": 5, "structure_in_HSE06": {"point_group_within_0.04_Å": "m", "in_words": "One Fe has 4 N at 1.95 to 2.01 Å, and lies on a site of Ga, which in the perfect crystal has 4 neighbours at a mean 1.95 Å. One Ge has 4 N at 1.88 Å, and lies on a site of Ga, which in the perfect crystal has 4 neighbours at a mean 1.95 Å. The largest moments, in μB, are 4.05 on Fe, 0.16 on N, 0.16 on N and 0.16 on N.", "nearest_atoms_Å": ["Fe 0.00 -0.93 1.30", "Ge 0.00 0.93 -1.30", "N 1.54 1.81 -1.91", "N -1.54 1.81 -1.91", "N 0.00 -0.85 -1.91", "N 0.00 0.95 0.58", "N 0.00 -0.91 3.25", "N 1.60 -1.84 0.66", "N -1.60 -1.84 0.66"]}, "Bader_charges_and_volumes_in_HSE06": "Fe +1.61 e and 9.5 Å³; Ge +2.12 e and 8.6 Å³; the perfect host's Ga +1.69 e and 9.1 Å³; the perfect host's N -1.69 e and 13.7 Å³", "elastic_dipole_eV": {"HSE06": [0.9, 1.2, -1.9, -0.3, 0.0, 0.0], "DD-r²SCAN": [1.3, 1.5, -1.7, -0.3, 0.0, 0.0], "r²SCAN": [1.4, 1.6, -1.5, -0.3, 0.0, 0.0]}, "relaxation_volume_Å3": {"HSE06": 0.0, "DD-r²SCAN": 0.3, "r²SCAN": 0.4}, "relaxation_volume_with_the_Fermi_level_at_the_conduction_band_Å3": {"HSE06": 6.2, "DD-r²SCAN": 6.3, "r²SCAN": 6.1}, "slopes_of_the_formation_energy": {"meV_per_%_of_biaxial_strain": {"(0 0 1)": {"HSE06": -30, "DD-r²SCAN": -36, "r²SCAN": -37}}, "meV_per_%_of_strain_under_uniaxial_stress": {"[1 0 0]": {"HSE06": -9, "DD-r²SCAN": -10, "r²SCAN": -11}, "[1 1 0], [0 1 0]": {"HSE06": -11, "DD-r²SCAN": -13, "r²SCAN": -13}}}}, {"charge": 0, "net_spin_μB": 4, "structure_in_HSE06": {"point_group_within_0.04_Å": "1", "in_words": "One Fe has 4 N at 2.02 to 2.10 Å, and lies on a site of Ga, which in the perfect crystal has 4 neighbours at a mean 1.95 Å. One Ge has 4 N at 1.83 to 1.89 Å, and lies on a site of Ga, which in the perfect crystal has 4 neighbours at a mean 1.95 Å. The largest moments, in μB, are 3.54 on Fe.", "nearest_atoms_Å": ["Fe 1.61 0.02 0.00", "Ge -1.61 -0.02 0.00", "N -0.15 -0.93 -0.64", "N -1.61 1.77 -0.61", "N -1.61 -0.01 1.89", "N -3.17 -0.89 -0.60", "N 3.25 -0.97 -0.64", "N 1.57 1.92 -0.67", "N 1.59 -0.01 2.05"]}, "Bader_charges_and_volumes_in_HSE06": "Fe +1.24 e and 10.9 Å³; Ge +2.11 e and 8.6 Å³", "elastic_dipole_eV": {"HSE06": [3.0, 1.4, 1.3, -0.5, 0.3, -0.4], "DD-r²SCAN": [3.3, 1.7, 1.5, -0.5, 0.3, -0.5], "r²SCAN": [3.3, 1.4, 1.9, -0.5, 0.2, -0.4]}, "relaxation_volume_Å3": {"HSE06": 1.5, "DD-r²SCAN": 1.7, "r²SCAN": 1.8}, "slopes_of_the_formation_energy": {"meV_per_%_of_biaxial_strain": {"(0 0 1)": {"HSE06": -37, "DD-r²SCAN": -43, "r²SCAN": -38}}, "meV_per_%_of_strain_under_uniaxial_stress": {"[1 0 0]": {"HSE06": -23, "DD-r²SCAN": -25, "r²SCAN": -25}, "[1 1 0]": {"HSE06": -2, "DD-r²SCAN": -3, "r²SCAN": -2}, "[0 1 0]": {"HSE06": -12, "DD-r²SCAN": -15, "r²SCAN": -11}}}}], "levels": [{"transition": "(+1/0)", "notes": ["These charges' lowest forms are different centres, on unlike sites, along unlike axes or with their parts exchanged. So this level and its shifts hold only if the defect can move from one to the other."], "above_the_valence_band_eV": {"HSE06": 2.2, "DD-r²SCAN": 2.58, "r²SCAN": 1.96}, "growth_of_its_distance_from_the_valence_band_meV_per_GPa": {"HSE06": 9, "DD-r²SCAN": 9, "r²SCAN": 9}, "growth_of_its_distance_from_the_conduction_band_meV_per_GPa": {"HSE06": 29, "DD-r²SCAN": 29, "r²SCAN": 27}}], "agreement_of_the_methods": "Each of the defect's volumes and slopes has 3 methods. Of the 10 that aren't close to zero, they agree on every sign, and their range is a median 14% of the largest size. They agree on the order of the charges' volumes.", "series_in_HSE06": {"hydrostatic_pressure": {"volume_change_%": [-1.5, 0.0, 1.5], "pressure_GPa": [3.09, 0.0, -2.88], "band_gap_eV": [3.341, 3.225, 3.11], "charge_+1": {"change_in_formation_energy_meV": [0, 0, 0], "the_same_at_the_conduction_band_meV": [116, 0, -115], "mean_distance_from_Fe_to_its_4_nearest_N_Å": [1.959, 1.969, 1.978], "mean_distance_from_Ge_to_its_4_nearest_N_Å": [1.868, 1.876, 1.884]}, "charge_0": {"change_in_formation_energy_meV": [28, 0, -28], "mean_distance_from_Fe_to_its_4_nearest_N_Å": [2.035, 2.047, 2.059], "mean_distance_from_Ge_to_its_4_nearest_N_Å": [1.865, 1.874, 1.882]}, "(+1/0)_between_different_centres_above_the_valence_band_eV": [2.231, 2.203, 2.175]}, "biaxial_strain_on_(0 0 1)": {"strain_%": [-2.0, -1.0, 0.0, 1.0, 2.0], "stress_GPa": [-9.77, -4.71, 0.0, 4.37, 8.4], "volume_change_per_unit_strain": 1.52, "band_gap_eV": [3.321, 3.282, 3.225, 3.094, 2.944], "rise_of_the_valence_top_beyond_its_mean_slope_meV": [15, 4, 0, 62, 137], "charge_+1": {"change_in_formation_energy_meV": [64, 31, 0, 29, 66], "the_same_at_the_conduction_band_meV": [160, 88, 0, -102, -214], "mean_distance_from_Fe_to_its_4_nearest_N_Å": [1.949, 1.959, 1.969, 1.979, 1.989], "mean_distance_from_Ge_to_its_4_nearest_N_Å": [1.859, 1.867, 1.876, 1.884, 1.893]}, "charge_0": {"change_in_formation_energy_meV": [62, 34, 0, -40, -85], "mean_distance_from_Fe_to_its_4_nearest_N_Å": [2.021, 2.034, 2.047, 2.061, 2.075], "mean_distance_from_Ge_to_its_4_nearest_N_Å": [1.858, 1.866, 1.874, 1.881, 1.889]}, "(+1/0)_between_different_centres_above_the_valence_band_eV": [2.201, 2.206, 2.203, 2.134, 2.052]}, "uniaxial_stress_along_[1 0 0]_unless_another_is_named": {"strain_%": [-1.0, 0.0, 1.0], "stress_GPa": [-3.15, 0.0, 3.02], "volume_change_per_unit_strain": 0.52, "band_gap_eV": [3.206, 3.225, 3.166], "rise_of_the_valence_top_beyond_its_mean_slope_meV": [39, 0, 36], "charge_+1": {"direction": ["[1 0 0]", null, "[1 1 0]"], "change_in_formation_energy_meV": [46, 0, 24], "the_same_at_the_conduction_band_meV": [27, 0, -35], "mean_distance_from_Fe_to_its_4_nearest_N_Å": [1.965, 1.969, 1.972], "mean_distance_from_Ge_to_its_4_nearest_N_Å": [1.873, 1.876, 1.879]}, "charge_0": {"direction": ["[1 1 0]", null, "[1 0 0]"], "change_in_formation_energy_meV": [1, 0, -25], "mean_distance_from_Fe_to_its_4_nearest_N_Å": [2.043, 2.047, 2.052], "mean_distance_from_Ge_to_its_4_nearest_N_Å": [1.871, 1.874, 1.876]}, "(+1/0)_between_different_centres_above_the_valence_band_eV": [2.158, 2.203, 2.155]}}, "run_times": ["HSE06 relaxation and search for lower states of the perfect supercell, in the DFT code (300 atoms): 44 s on one H100.", "HSE06 relaxation and search for lower states, in the DFT code, 2 runs (300 atoms): 49 to 103 s each on one H100.", "HSE06 relaxations and searches for lower states under strain of the perfect supercell, in the DFT code, 4 runs (300 atoms): 83 to 145 s each on one H200.", "HSE06 relaxations and searches for lower states under strain, in the DFT code, 2 runs (300 atoms): 350 to 684 s each on one H100.", "DD-r²SCAN relaxation and search for lower states of the perfect supercell, in the DFT code (300 atoms): 58 s on one H200.", "DD-r²SCAN relaxation and search for lower states, in the DFT code, 2 runs (300 atoms): 61 to 143 s each on one H100.", "r²SCAN relaxation and search for lower states of the perfect supercell, in the DFT code (300 atoms): 103 s on 32 vCPUs (AMD EPYC).", "r²SCAN relaxation and search for lower states, in the DFT code, 2 runs (300 atoms): 210 to 787 s each on 32 vCPUs (AMD EPYC 9755)."]}